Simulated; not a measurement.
{"series": "The (110) films of CoSi (B20) with both faces ending in Si that, as cut, lies 0.58 Å above the next layer, of Co and Si", "what_changes": "the thickness", "about": "These values are gathered from the members' own records, and the series may have further members that aren't given here. A pair of members is compared in the methods that have both. The methods disagree on it if two put it in opposite orders, each by more than any stated margin, and it's otherwise too close to tell if one is within that margin. Signs are counted likewise. A percentage is null where the mean size is within the margin. Agreement between methods doesn't show that they're right.", "quantities": [{"quantity": "the ballistic conductance per area along [001], in 1/(fΩ m²)", "methods_and_checks": ["Plane-wave DFT in VASP, for perfect, free-standing cuts through the crystal, relaxed in r²SCAN in their shortest repeat, and scaled to each other method's lattice. Sizes are nominal. The ballistic conductance counts the open channels at 300 K, and isn't a resistivity. It hasn't been checked against measurements."], "members": [{"member": "0.62 nm, of Co8Si8", "note": "It has moments in r²SCAN, unlike the bulk in these runs. r²SCAN tends to overestimate a metal's moments, so they may be too large or spurious. The methods differ by over half on the largest moment, which is part of their spread.", "r²SCAN": 0.22, "PBEsol": 0.481, "RPBE": 0.356}, {"member": "1.24 nm, of Co16Si16", "note": "It has moments in r²SCAN, unlike the bulk in these runs. r²SCAN tends to overestimate a metal's moments, so they may be too large or spurious. The methods differ by over half on the largest moment, which is part of their spread.", "r²SCAN": 0.156, "PBEsol": 0.292, "RPBE": 0.261}, {"member": "1.86 nm, of Co24Si24", "note": "It has moments in r²SCAN, unlike the bulk in these runs. r²SCAN tends to overestimate a metal's moments, so they may be too large or spurious. The methods differ by over half on the largest moment, which is part of their spread.", "r²SCAN": 0.136, "PBEsol": 0.216, "RPBE": 0.192}, {"member": "3.10 nm, of Co40Si40", "note": "It has moments in r²SCAN, unlike the bulk in these runs. r²SCAN tends to overestimate a metal's moments, so they may be too large or spurious. The methods differ by over half on the largest moment, which is part of their spread.", "r²SCAN": 0.101, "PBEsol": 0.153, "RPBE": 0.14}], "agreement": {"margin": 0.002, "all methods": {"on_each_member's_sign": {"agree": 4, "disagree": 0}, "on_each_pair's_order": {"agree": 6, "disagree": 0}}, "PBEsol against r²SCAN": {"on_each_member's_sign": {"agree": 4, "disagree": 0}, "on_each_pair's_order": {"agree": 6, "disagree": 0}, "mean_difference": 0.132, "mean_absolute_difference_as_percent_of_the_mean_size": 86.3, "mean_absolute_difference_in_changes_between_members_as_percent_of_their_mean_size": 181.2}, "RPBE against r²SCAN": {"on_each_member's_sign": {"agree": 4, "disagree": 0}, "on_each_pair's_order": {"agree": 6, "disagree": 0}, "mean_difference": 0.084, "mean_absolute_difference_as_percent_of_the_mean_size": 54.8, "mean_absolute_difference_in_changes_between_members_as_percent_of_their_mean_size": 90.2}}}, {"quantity": "the ballistic conductance per area along [1-10], in 1/(fΩ m²)", "methods_and_checks": ["Plane-wave DFT in VASP, for perfect, free-standing cuts through the crystal, relaxed in r²SCAN in their shortest repeat, and scaled to each other method's lattice. Sizes are nominal. The ballistic conductance counts the open channels at 300 K, and isn't a resistivity. It hasn't been checked against measurements."], "members": [{"member": "0.62 nm, of Co8Si8", "note": "It has moments in r²SCAN, unlike the bulk in these runs. r²SCAN tends to overestimate a metal's moments, so they may be too large or spurious. The methods differ by over half on the largest moment, which is part of their spread.", "r²SCAN": 0.161, "PBEsol": 0.394, "RPBE": 0.341}, {"member": "1.24 nm, of Co16Si16", "note": "It has moments in r²SCAN, unlike the bulk in these runs. r²SCAN tends to overestimate a metal's moments, so they may be too large or spurious. The methods differ by over half on the largest moment, which is part of their spread.", "r²SCAN": 0.132, "PBEsol": 0.27, "RPBE": 0.221}, {"member": "1.86 nm, of Co24Si24", "note": "It has moments in r²SCAN, unlike the bulk in these runs. r²SCAN tends to overestimate a metal's moments, so they may be too large or spurious. The methods differ by over half on the largest moment, which is part of their spread.", "r²SCAN": 0.131, "PBEsol": 0.225, "RPBE": 0.19}, {"member": "3.10 nm, of Co40Si40", "note": "It has moments in r²SCAN, unlike the bulk in these runs. r²SCAN tends to overestimate a metal's moments, so they may be too large or spurious. The methods differ by over half on the largest moment, which is part of their spread.", "r²SCAN": 0.104, "PBEsol": 0.164, "RPBE": 0.146}], "agreement": {"margin": 0.002, "all methods": {"on_each_member's_sign": {"agree": 4, "disagree": 0}, "on_each_pair's_order": {"agree": 5, "disagree": 0, "too_close_to_tell": 1}}, "PBEsol against r²SCAN": {"on_each_member's_sign": {"agree": 4, "disagree": 0}, "on_each_pair's_order": {"agree": 5, "disagree": 0, "too_close_to_tell": 1}, "mean_difference": 0.131, "mean_absolute_difference_as_percent_of_the_mean_size": 99.4, "mean_absolute_difference_in_changes_between_members_as_percent_of_their_mean_size": 327.3}, "RPBE against r²SCAN": {"on_each_member's_sign": {"agree": 4, "disagree": 0}, "on_each_pair's_order": {"agree": 5, "disagree": 0, "too_close_to_tell": 1}, "mean_difference": 0.0925, "mean_absolute_difference_as_percent_of_the_mean_size": 70.1, "mean_absolute_difference_in_changes_between_members_as_percent_of_their_mean_size": 258.1}}}, {"quantity": "the excess energy over the bulk and any surplus element, for the nominal surface, as a mean of both faces, in J/m²", "methods_and_checks": ["Plane-wave DFT in VASP, for perfect, free-standing cuts through the crystal, relaxed in r²SCAN in their shortest repeat, and scaled to each other method's lattice. Sizes are nominal. The ballistic conductance counts the open channels at 300 K, and isn't a resistivity. It hasn't been checked against measurements."], "members": [{"member": "0.62 nm, of Co8Si8", "note": "It has moments in r²SCAN, unlike the bulk in these runs. r²SCAN tends to overestimate a metal's moments, so they may be too large or spurious. The methods differ by over half on the largest moment, which is part of their spread.", "r²SCAN": 2.05, "PBEsol": 2.38, "RPBE": 1.8}, {"member": "1.24 nm, of Co16Si16", "note": "It has moments in r²SCAN, unlike the bulk in these runs. r²SCAN tends to overestimate a metal's moments, so they may be too large or spurious. The methods differ by over half on the largest moment, which is part of their spread.", "r²SCAN": 2.09, "PBEsol": 2.4, "RPBE": 1.82}, {"member": "1.86 nm, of Co24Si24", "note": "It has moments in r²SCAN, unlike the bulk in these runs. r²SCAN tends to overestimate a metal's moments, so they may be too large or spurious. The methods differ by over half on the largest moment, which is part of their spread.", "r²SCAN": 2.1, "PBEsol": 2.4, "RPBE": 1.83}, {"member": "3.10 nm, of Co40Si40", "note": "It has moments in r²SCAN, unlike the bulk in these runs. r²SCAN tends to overestimate a metal's moments, so they may be too large or spurious. The methods differ by over half on the largest moment, which is part of their spread.", "r²SCAN": 2.09, "PBEsol": 2.4, "RPBE": 1.83}], "agreement": {"margin": 0.03, "all methods": {"on_each_member's_sign": {"agree": 4, "disagree": 0}, "on_each_pair's_order": {"agree": 0, "disagree": 0, "too_close_to_tell": 6}}, "PBEsol against r²SCAN": {"on_each_member's_sign": {"agree": 4, "disagree": 0}, "on_each_pair's_order": {"agree": 0, "disagree": 0, "too_close_to_tell": 6}, "mean_difference": 0.312, "mean_absolute_difference_as_percent_of_the_mean_size": 15.0, "mean_absolute_difference_in_changes_between_members_as_percent_of_their_mean_size": null}, "RPBE against r²SCAN": {"on_each_member's_sign": {"agree": 4, "disagree": 0}, "on_each_pair's_order": {"agree": 0, "disagree": 0, "too_close_to_tell": 6}, "mean_difference": -0.262, "mean_absolute_difference_as_percent_of_the_mean_size": 12.6, "mean_absolute_difference_in_changes_between_members_as_percent_of_their_mean_size": null}}}]}